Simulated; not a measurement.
{"material": "P6₃/mmc InSe(0001) on Cmc2₁ Al₄CO₄(110)", "family": "junctions of semiconductors and insulators", "design": {"substrate": "Al4CO4", "film": "InSe", "fit": 1}, "method": "One abrupt interface between two stoichiometric slabs in vacuum, at 0 K, with the film strained to the substrate. Indices are on the axes of each space group's standard setting. Each crystal was relaxed beforehand in r²SCAN+rVV10 in VASP. The learned potential PET-MAD ranked its faces and endings, and with D3 chose the arrangement, and but for magnetic metals and some other magnets set the film's thinning and inner displacements and each slab's far face, which DFT holds as they are. r²SCAN+rVV10 in our DFT code (PAW, 480 eV, dipole correction) relaxed up to 6 Å on each side of the interface, and the same atoms of each slab alone, for up to three pairs of endings. The values are those of the pair with the highest work of separation less the cost of its two cuts, which is the potential's less what the bare slabs gain in DFT. Band edges are those of the unstrained bulk crystals in HSE06, plus any spin–orbit shift from r²SCAN in VASP, lined up by the atoms' potentials in each slab's middle, and followed to the interface along any field there.", "check_against_measurements": {"summary": "The valence offsets were compared with published measurements on 103 pairs, whatever face was measured, and the conduction offsets on 40, many of them derived from measured gaps. They were 0.91 and 0.93 eV off (root mean square). Half of the valence offsets were within 0.38 eV, but 19 missed by over 1 eV, and the worst by 3.9 eV. Sorted afterwards, those with a face that is said to be made neutral by a partly filled plane, or with a warning of a field, did no better than predicting no change, and those with a gap of over 6 eV were about 1.2 eV off. The work and the dipole are unchecked. About a fifth of the library was added after this comparison: most of its magnets, ordered alloys and semimetals, every crystal of over 24 atoms, and those with Pr, Nd or a noble gas.", "properties": {"valence offset": {"bar": "missed, with a mean error in a change of 0.92 eV, against a bar of 0.35 and 1.76 for predicting no change", "least_change_taken_as_resolved": "0.95 eV"}, "conduction offset": {"bar": "missed, with a mean error in a change of 0.70 eV, against a bar of 0.35 and 1.42 for predicting no change", "least_change_taken_as_resolved": "0.95 eV"}}}, "warnings": ["Nothing tests how far the two crystals would react in time, or whether this interface could be grown. Other faces, endings or oxygen contents can give very different values."], "substrate": {"formula": "Al4CO4", "space_group": "Cmc2_1", "lattice_lengths_A": [5.732, 8.5, 9.073], "face": "(110)", "cells_in_the_ending": 1, "outer_planes_before_relaxing": "O, Al₂ at 0.7 Å, O at 1.2 Å, CO₂ at 1.8 Å", "on_the_relaxed_bare_face": "each element's outermost atom lies at a depth of 0.0 Å for O, 0.8 Å for Al and 1.8 Å for C", "hse06_gap_eV": 5.21, "r2scan_rvv10_gap_without_spin_orbit_coupling_eV": 4.27, "spin_orbit_coupling_included": false, "bare_ionisation_energy_eV": 7.4, "bare_electron_affinity_eV": 2.19}, "film": {"formula": "InSe", "space_group": "P6_3/mmc", "lattice_lengths_A": [4.026, 4.026, 16.911], "face": "(0001)", "cells_in_the_ending": 1, "outer_planes_before_relaxing": "Se, In at 1.3 Å", "on_the_relaxed_bare_face": "each element's outermost atom lies at a depth of 0.0 Å for Se and 1.3 Å for In", "note": "The lattice lengths are the unstrained crystal's, and the bare levels the strained film's.", "hse06_gap_eV": 1.12, "r2scan_rvv10_gap_without_spin_orbit_coupling_eV": 0.81, "spin_orbit_coupling_included": true, "bare_ionisation_energy_eV": 5.64, "bare_electron_affinity_eV": 4.52}, "fit": "7 cells of InSe(0001) on 2 of Al₄CO₄(110), with [1-540] along [1-10], in 93.0 Å² and 228 atoms; the film is strained by −1.6% and −3.7% in the plane and +1.8% along its normal", "values": {"valence_offset_eV": 1.28, "conduction_offset_eV": -2.81, "work_of_separation_J_per_m2": 0.24, "shortest_distance_across_A": 2.78, "interface_dipole_eV": -0.48, "alignment": "straddling (type I), with the lower conduction edge in InSe and the higher valence edge in InSe"}, "standard_errors": {}, "definitions": {"valence_offset_eV": "The film's valence edge less the substrate's.", "conduction_offset_eV": "The film's conduction edge less the substrate's.", "work_of_separation_J_per_m2": "The energy to part the interface into two relaxed slabs, with the film still strained.", "shortest_distance_across_A": "The shortest distance between an atom of the substrate and one of the film.", "interface_dipole_eV": "How far joining raises the film's levels against the substrate's, from where a common vacuum level puts them."}, "search": ["the learned potential PET-MAD, with D3's dispersion, relaxed 32 placings, and has a work of separation of 0.28 J/m² for this one", "Al₄CO₄ ends, before relaxing and in one cell of its face, in O, Al₂ at 0.7 Å, O at 1.2 Å, CO₂ at 1.8 Å", "InSe ends, before relaxing and in one cell of its face, in Se, In at 1.3 Å"], "other_endings": [], "bonding": "shortest distance across 2.78 Å (Se–Al, the film's atom first); contacts within 1.17 times their covalent radii and 0.7 Å of both atoms' shortest: Se–Al 1.1 per nm² at 2.78 Å", "structure": {"cell_A": [[-10.252, 0.0, 0.0], [-5.126, -9.073, 0.0], [0.0, 0.0, 57.6]], "symbols": "O Al Al O C O O Al Al Al Al O O C O Al Al O O Al Al O C O O Al Al Al Al O O C O Al Al O O Al Al O C O O Al Al Al Al O O C O Al Al O O Al Al O C O O Al Al Al Al O O C O Al Al O O Al Al O C O O Al Al Al Al O O C O Al Al O O Al Al O C O O Al Al Al Al O O C O Al Al O O Al Al O C O O Al Al Al Al O O C O Al Al O O Al Al O C O O Al Al Al Al O O C O Al Al O Se In In Se Se In In Se Se In In Se Se In In Se Se In In Se Se In In Se Se In In Se Se In In Se Se In In Se Se In In Se Se In In Se Se In In Se Se In In Se Se In In Se Se In In Se Se In In Se Se In In Se Se In In Se Se In In Se Se In In Se Se In In Se", "substrate_atoms": 144, "positions_from_the_learned_potential_A": [[-9.78, -6.27, 6.74], [-5.86, -7.15, 7.56], [-8.72, -5.44, 7.77], [-5.49, -8.73, 8.03], [-7.13, -6.11, 8.55], [-7.18, -3.06, 8.7], [-9.67, -4.18, 8.6], [-8.78, -2.74, 9.14], [-6.26, -4.45, 9.17], [-5.35, -0.02, 9.7], [-7.78, -7.2, 9.99], [-7.0, -8.77, 10.38], [-9.52, -7.68, 10.4], [-9.52, -1.58, 10.41], [-6.03, -4.26, 10.96], [-8.08, -0.73, 11.38], [-5.48, -2.64, 11.55], [-7.79, -6.35, 11.57], [-6.95, -1.83, 12.14], [-9.27, -7.18, 12.15], [-6.65, -5.28, 12.34], [-8.65, -8.77, 12.76], [-5.22, -6.13, 13.31], [-5.21, -3.13, 13.32], [-7.72, -4.24, 13.39], [-6.94, -2.64, 13.73], [-9.4, -4.55, 13.95], [-8.54, -0.01, 14.53], [-5.87, -7.18, 14.75], [-10.22, -8.77, 15.09], [-7.6, -7.67, 15.16], [-7.6, -1.59, 15.17], [-9.29, -4.24, 15.72], [-6.16, -0.74, 16.13], [-8.68, -2.64, 16.31], [-5.86, -6.37, 16.34], [-10.16, -1.83, 16.89], [-7.34, -7.18, 16.92], [-9.85, -5.27, 17.1], [-6.73, -8.77, 17.51], [-8.42, -6.13, 18.07], [-8.41, -3.13, 18.07], [-5.8, -4.24, 18.14], [-10.14, -2.64, 18.49], [-7.48, -4.55, 18.7], [-6.62, -0.01, 19.28], [-9.08, -7.18, 19.5], [-8.3, -8.77, 19.84], [-5.68, -7.67, 19.91], [-5.67, -1.59, 19.92], [-7.32, -4.26, 20.45], [-9.38, -0.73, 20.9], [-6.73, -2.65, 21.07], [-9.05, -6.38, 21.08], [-8.21, -1.81, 21.6], [-5.42, -7.16, 21.68], [-7.92, -5.27, 21.84], [-9.98, -8.8, 22.27], [-6.5, -6.12, 22.84], [-6.51, -3.15, 22.81], [-9.03, -4.21, 22.75], [-8.25, -2.66, 23.18], [-5.55, -4.54, 23.54], [-14.94, -8.98, 24.06], [-7.26, -7.27, 24.12], [-6.37, -8.7, 24.72], [-8.87, -7.57, 24.51], [-8.91, -1.56, 24.56], [-5.43, -4.2, 25.21], [-7.37, -0.85, 25.35], [-10.01, -2.69, 25.64], [-6.36, -1.7, 26.38], [-4.65, -6.27, 6.74], [-10.99, -7.15, 7.56], [-3.59, -5.44, 7.77], [-10.61, -8.73, 8.03], [-12.26, -6.11, 8.55], [-2.06, -3.06, 8.7], [-4.55, -4.18, 8.6], [-3.65, -2.74, 9.14], [-11.38, -4.45, 9.17], [-0.22, -0.02, 9.7], [-12.91, -7.2, 9.99], [-12.12, -8.77, 10.38], [-4.39, -7.68, 10.4], [-4.39, -1.58, 10.41], [-11.16, -4.26, 10.96], [-2.95, -0.73, 11.38], [-10.6, -2.64, 11.55], [-12.92, -6.35, 11.57], [-1.83, -1.83, 12.14], [-4.15, -7.18, 12.15], [-11.77, -5.28, 12.34], [-13.77, -8.77, 12.76], [-10.34, -6.13, 13.31], [-10.34, -3.13, 13.32], [-2.59, -4.24, 13.39], [-1.81, -2.64, 13.73], [-4.27, -4.55, 13.95], [-3.41, -0.01, 14.53], [-11.0, -7.18, 14.75], [-5.09, -8.77, 15.09], [-12.73, -7.67, 15.16], [-2.47, -1.59, 15.17], [-4.16, -4.24, 15.72], [-1.04, -0.74, 16.13], [-3.55, -2.64, 16.31], [-10.98, -6.37, 16.34], [-5.03, -1.83, 16.89], [-12.47, -7.18, 16.92], [-4.73, -5.27, 17.1], [-11.85, -8.77, 17.51], [-13.55, -6.13, 18.07], [-3.29, -3.13, 18.07], [-10.92, -4.24, 18.14], [-5.02, -2.64, 18.49], [-12.6, -4.55, 18.7], [-1.49, -0.01, 19.28], [-14.2, -7.18, 19.5], [-13.42, -8.77, 19.84], [-10.81, -7.67, 19.91], [-10.8, -1.59, 19.92], [-12.49, -4.22, 20.46], [-4.24, -0.74, 20.91], [-1.61, -2.63, 21.11], [-3.94, -6.35, 21.08], [-3.09, -1.79, 21.7], [-10.53, -7.18, 21.69], [-13.08, -5.24, 21.85], [-15.14, -8.79, 22.26], [-11.63, -6.11, 22.8], [-11.63, -3.15, 22.86], [-3.9, -4.21, 22.86], [-3.11, -2.65, 23.3], [-10.63, -4.58, 23.51], [-9.76, -8.99, 24.07], [-12.39, -7.26, 24.05], [-11.49, -8.68, 24.57], [-13.97, -7.61, 24.53], [-3.79, -1.56, 24.73], [-10.28, -4.31, 25.17], [-2.22, -0.89, 25.6], [-5.05, -2.64, 25.79], [-1.12, -1.96, 26.31], [-11.78, -4.39, 50.86], [-11.07, -2.24, 49.53], [-11.07, -2.24, 46.75], [-11.79, -4.39, 45.42], [-11.07, -2.25, 42.26], [-11.79, -4.4, 40.93], [-11.79, -4.39, 38.14], [-11.07, -2.24, 36.82], [-11.79, -4.39, 33.65], [-11.08, -2.24, 32.3], [-11.16, -2.24, 29.49], [-11.78, -4.43, 28.2], [-11.05, -8.28, 50.86], [-10.33, -6.13, 49.53], [-10.34, -6.13, 46.75], [-11.05, -8.28, 45.42], [-10.34, -6.14, 42.26], [-11.06, -8.29, 40.93], [-11.06, -8.28, 38.14], [-10.34, -6.13, 36.82], [-11.05, -8.28, 33.65], [-10.33, -6.13, 32.32], [-10.29, -6.1, 29.53], [-11.1, -8.23, 28.21], [-8.12, -5.68, 50.86], [-7.4, -3.54, 49.53], [-7.41, -3.54, 46.75], [-8.12, -5.69, 45.42], [-7.41, -3.54, 42.26], [-8.13, -5.69, 40.93], [-8.13, -5.69, 38.14], [-7.41, -3.54, 36.82], [-8.13, -5.69, 33.65], [-7.41, -3.54, 32.32], [-7.39, -3.57, 29.52], [-8.12, -5.65, 28.12], [-2.26, -0.5, 50.86], [-6.67, -7.42, 49.53], [-6.68, -7.43, 46.75], [-2.27, -0.5, 45.42], [-6.68, -7.43, 42.26], [-2.27, -0.51, 40.93], [-2.27, -0.51, 38.14], [-6.68, -7.43, 36.82], [-2.27, -0.5, 33.65], [-6.68, -7.42, 32.34], [-6.66, -7.28, 29.55], [-2.38, -0.36, 28.31], [-4.46, -6.98, 50.86], [-3.74, -4.83, 49.53], [-3.75, -4.84, 46.75], [-4.46, -6.99, 45.42], [-3.75, -4.84, 42.26], [-4.47, -6.99, 40.93], [-4.47, -6.99, 38.14], [-3.75, -4.84, 36.82], [-4.46, -6.98, 33.65], [-3.74, -4.84, 32.36], [-3.62, -4.99, 29.61], [-4.47, -7.0, 28.15], [-8.85, -1.8, 50.86], [-13.26, -8.72, 49.53], [-13.27, -8.72, 46.75], [-8.86, -1.8, 45.42], [-13.27, -8.73, 42.26], [-8.86, -1.81, 40.93], [-8.86, -1.8, 38.14], [-13.27, -8.73, 36.82], [-8.86, -1.8, 33.65], [-13.27, -8.72, 32.33], [-13.31, -8.7, 29.53], [-8.88, -1.85, 28.25], [-5.19, -3.09, 50.86], [-4.47, -0.94, 49.53], [-4.48, -0.95, 46.75], [-5.2, -3.1, 45.42], [-4.48, -0.95, 42.26], [-5.2, -3.1, 40.93], [-5.2, -3.1, 38.14], [-4.48, -0.95, 36.82], [-5.2, -3.09, 33.65], [-4.48, -0.94, 32.36], [-4.58, -0.86, 29.61], [-5.02, -3.15, 28.42]], "relaxed_positions_A": [[-9.78, -6.27, 6.74], [-5.86, -7.15, 7.56], [-8.72, -5.44, 7.77], [-5.49, -8.73, 8.03], [-7.13, -6.11, 8.55], [-7.18, -3.06, 8.7], [-9.67, -4.18, 8.6], [-8.78, -2.74, 9.14], [-6.26, -4.45, 9.17], [-5.35, -0.02, 9.7], [-7.78, -7.2, 9.99], [-7.0, -8.77, 10.38], [-9.52, -7.68, 10.4], [-9.52, -1.58, 10.41], [-6.03, -4.26, 10.96], [-8.08, -0.73, 11.38], [-5.48, -2.64, 11.55], [-7.79, -6.35, 11.57], [-6.95, -1.83, 12.14], [-9.27, -7.18, 12.15], [-6.65, -5.28, 12.34], [-8.65, -8.77, 12.76], [-5.22, -6.13, 13.31], [-5.21, -3.13, 13.32], [-7.72, -4.24, 13.39], [-6.94, -2.64, 13.73], [-9.4, -4.55, 13.95], [-8.54, -0.01, 14.53], [-5.87, -7.18, 14.75], [-10.22, -8.77, 15.09], [-7.6, -7.67, 15.16], [-7.6, -1.59, 15.17], [-9.29, -4.24, 15.72], [-6.16, -0.74, 16.13], [-8.68, -2.64, 16.31], [-5.86, -6.37, 16.34], [-10.16, -1.83, 16.89], [-7.34, -7.18, 16.92], [-9.85, -5.27, 17.1], [-6.73, -8.77, 17.51], [-8.42, -6.13, 18.07], [-8.41, -3.13, 18.07], [-5.8, -4.24, 18.14], [-10.14, -2.64, 18.49], [-7.48, -4.55, 18.7], [-6.62, -0.01, 19.28], [-9.08, -7.18, 19.5], [-8.3, -8.77, 19.84], [-5.68, -7.67, 19.91], [-5.67, -1.59, 19.92], [-7.34, -4.26, 20.46], [-9.38, -0.73, 20.88], [-6.74, -2.65, 21.06], [-9.05, -6.39, 21.1], [-8.23, -1.82, 21.61], [-5.42, -7.17, 21.67], [-7.92, -5.28, 21.84], [-9.95, -8.8, 22.28], [-6.5, -6.13, 22.85], [-6.51, -3.15, 22.81], [-9.03, -4.24, 22.79], [-8.25, -2.68, 23.17], [-5.56, -4.55, 23.54], [-14.92, -8.99, 24.06], [-7.24, -7.29, 24.12], [-6.35, -8.72, 24.72], [-8.84, -7.59, 24.57], [-8.91, -1.58, 24.58], [-5.46, -4.21, 25.22], [-7.37, -0.86, 25.35], [-10.07, -2.71, 25.58], [-6.36, -1.7, 26.41], [-4.65, -6.27, 6.74], [-10.99, -7.15, 7.56], [-3.59, -5.44, 7.77], [-10.61, -8.73, 8.03], [-12.26, -6.11, 8.55], [-2.06, -3.06, 8.7], [-4.55, -4.18, 8.6], [-3.65, -2.74, 9.14], [-11.38, -4.45, 9.17], [-0.22, -0.02, 9.7], [-12.91, -7.2, 9.99], [-12.12, -8.77, 10.38], [-4.39, -7.68, 10.4], [-4.39, -1.58, 10.41], [-11.16, -4.26, 10.96], [-2.95, -0.73, 11.38], [-10.6, -2.64, 11.55], [-12.92, -6.35, 11.57], [-1.83, -1.83, 12.14], [-4.15, -7.18, 12.15], [-11.77, -5.28, 12.34], [-13.77, -8.77, 12.76], [-10.34, -6.13, 13.31], [-10.34, -3.13, 13.32], [-2.59, -4.24, 13.39], [-1.81, -2.64, 13.73], [-4.27, -4.55, 13.95], [-3.41, -0.01, 14.53], [-11.0, -7.18, 14.75], [-5.09, -8.77, 15.09], [-12.73, -7.67, 15.16], [-2.47, -1.59, 15.17], [-4.16, -4.24, 15.72], [-1.04, -0.74, 16.13], [-3.55, -2.64, 16.31], [-10.98, -6.37, 16.34], [-5.03, -1.83, 16.89], [-12.47, -7.18, 16.92], [-4.73, -5.27, 17.1], [-11.85, -8.77, 17.51], [-13.55, -6.13, 18.07], [-3.29, -3.13, 18.07], [-10.92, -4.24, 18.14], [-5.02, -2.64, 18.49], [-12.6, -4.55, 18.7], [-1.49, -0.01, 19.28], [-14.2, -7.18, 19.5], [-13.42, -8.77, 19.84], [-10.81, -7.67, 19.91], [-10.8, -1.59, 19.92], [-12.5, -4.22, 20.47], [-4.24, -0.74, 20.89], [-1.62, -2.63, 21.1], [-3.94, -6.36, 21.09], [-3.1, -1.81, 21.69], [-10.53, -7.19, 21.68], [-13.08, -5.25, 21.85], [-15.11, -8.78, 22.27], [-11.64, -6.13, 22.8], [-11.63, -3.16, 22.86], [-3.9, -4.23, 22.88], [-3.12, -2.66, 23.27], [-10.66, -4.6, 23.5], [-9.74, -8.99, 24.07], [-12.37, -7.28, 24.06], [-11.46, -8.7, 24.59], [-13.93, -7.66, 24.61], [-3.78, -1.58, 24.73], [-10.4, -4.32, 25.18], [-2.19, -0.92, 25.55], [-5.07, -2.63, 25.74], [-1.1, -1.92, 26.38], [-11.78, -4.36, 50.94], [-11.06, -2.21, 49.61], [-11.07, -2.22, 46.83], [-11.78, -4.37, 45.5], [-11.07, -2.22, 42.34], [-11.79, -4.37, 41.01], [-11.79, -4.37, 38.22], [-11.07, -2.22, 36.9], [-11.78, -4.36, 33.73], [-11.08, -2.21, 32.36], [-11.14, -2.21, 29.54], [-11.78, -4.4, 28.27], [-11.05, -8.25, 50.94], [-10.33, -6.1, 49.61], [-10.34, -6.1, 46.83], [-11.05, -8.25, 45.5], [-10.34, -6.11, 42.34], [-11.06, -8.26, 41.01], [-11.05, -8.26, 38.22], [-10.34, -6.11, 36.9], [-11.05, -8.25, 33.73], [-10.33, -6.1, 32.39], [-10.3, -6.09, 29.6], [-11.09, -8.22, 28.28], [-8.12, -5.66, 50.94], [-7.4, -3.51, 49.61], [-7.41, -3.51, 46.83], [-8.12, -5.66, 45.5], [-7.41, -3.52, 42.34], [-8.13, -5.67, 41.01], [-8.13, -5.66, 38.22], [-7.41, -3.51, 36.9], [-8.12, -5.66, 33.73], [-7.41, -3.51, 32.4], [-7.38, -3.53, 29.6], [-8.12, -5.62, 28.22], [-2.26, -0.47, 50.94], [-6.67, -7.4, 49.61], [-6.67, -7.4, 46.83], [-2.26, -0.48, 45.5], [-6.68, -7.4, 42.34], [-2.27, -0.48, 41.01], [-2.27, -0.48, 38.22], [-6.68, -7.4, 36.9], [-2.26, -0.47, 33.73], [-6.67, -7.39, 32.42], [-6.66, -7.26, 29.64], [-2.36, -0.33, 28.39], [-4.46, -6.95, 50.94], [-3.74, -4.81, 49.61], [-3.74, -4.81, 46.83], [-4.46, -6.96, 45.5], [-3.75, -4.81, 42.34], [-4.46, -6.96, 41.01], [-4.46, -6.96, 38.22], [-3.75, -4.81, 36.9], [-4.46, -6.95, 33.73], [-3.74, -4.82, 32.44], [-3.63, -4.94, 29.69], [-4.47, -6.96, 28.24], [-8.85, -1.77, 50.94], [-13.26, -8.69, 49.61], [-13.26, -8.7, 46.83], [-8.85, -1.77, 45.5], [-13.27, -8.7, 42.34], [-8.86, -1.78, 41.01], [-8.86, -1.77, 38.22], [-13.27, -8.7, 36.9], [-8.85, -1.77, 33.73], [-13.27, -8.69, 32.41], [-13.29, -8.65, 29.63], [-8.85, -1.78, 28.35], [-5.19, -3.07, 50.94], [-4.47, -0.92, 49.61], [-4.48, -0.92, 46.83], [-5.19, -3.07, 45.5], [-4.48, -0.92, 42.34], [-5.2, -3.07, 41.01], [-5.2, -3.07, 38.22], [-4.48, -0.92, 36.9], [-5.19, -3.07, 33.73], [-4.48, -0.91, 32.43], [-4.57, -0.85, 29.67], [-5.04, -3.13, 28.48]], "largest_force_eV_per_A": 0.039}, "run_times": ["structure search with the learned potential PET-MAD and D3 (228 atoms): 452 s on 16 vCPUs (Intel Xeon).", "r²SCAN+rVV10 potentials and edges of a bulk crystal in our DFT code, 2 runs (8 to 18 atoms): 7 to 8 s each on 16 vCPUs (AMD EPYC, Intel Xeon).", "HSE06 band edges of a bulk crystal in our DFT code, 2 runs (8 to 18 atoms): 10 to 14 s each on 16 vCPUs (AMD EPYC, Intel Xeon).", "r²SCAN+rVV10 relaxation of a slab in our DFT code, 3 runs (84 to 228 atoms): 53 to 1,252 s each on 16 vCPUs (Intel Xeon).", "r²SCAN+rVV10 single point of a slab in our DFT code (228 atoms): 576 s on 60 vCPUs (Intel Xeon).", "r²SCAN+rVV10 single point of a slab in our DFT code, 2 runs (84 to 144 atoms): 229 to 246 s each on 16 vCPUs (Intel Xeon)."]}